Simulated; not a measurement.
{"formula": "Y4Rh2Zn5", "space_group": "P2/m", "property": "Bader charges", "method": {"name": "r²SCAN, with Bader's analysis of the density", "program": "our DFT code", "known_error": "In our tests on over 100 crystals, our DFT code's and VASP's mean charges of an element differed by 0.01 e in the median, and by about 0.3 e at most, in perchlorates, where our DFT code's match a calculation with all the electrons."}, "notes": ["Sites are numbered by element in the order of the structure's list, and are given only where an element's atoms differ by 0.05 e or more.", "A Bader charge is not an oxidation state: in a salt it's usually smaller, and in an alloy it also counts how the atoms share the space.", "Our own script averages the atoms' charges, and gives any maximum of the density on a bond between two like atoms of a non-metal or metalloid to those atoms.", "Electrons between the atoms, as in an electride, count as an atom's unless the density has a maximum there."], "structure": {"cell": {"a": 6.983, "b": 3.662, "c": 9.011, "beta": 94.18}, "sites": [["Y", "2m", 0.2575, 0, 0.5532], ["Y", "2m", 0.3244, 0, 0.1355], ["Rh", "2n", 0.4344, 0.5, 0.3484], ["Zn", "1b", 0, 0.5, 0], ["Zn", "2n", 0.0555, 0.5, 0.3022], ["Zn", "2n", 0.293, 0.5, 0.8399]], "relaxed_in": "r²SCAN", "starting_structure": "a guess, made by putting other elements into a known structure and scaling its cell"}, "values": {"mean_charges_e": {"Y": 1.58, "Rh": -1.57, "Zn": -0.64}, "charges_of_unlike_sites_e": {"Y1": 1.62, "Y2": 1.55, "Zn1": -0.59, "Zn2": -0.69, "Zn3": -0.6}, "mean_basin_volumes_Å3": {"Y": 16.5, "Rh": 23.9, "Zn": 23.2}}, "ground_state": {"method": "r²SCAN", "program": "our DFT code", "energy_above_hull_meV_per_atom": 131, "magnetic_order": "none"}, "run_times": {"this_property": ["Our DFT code, r²SCAN single point with Bader charges (11 atoms, 360 k-points): 15 s on 16 vCPUs (AMD EPYC)."]}}